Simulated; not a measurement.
{"series": "Selective deposition: RuCpEt(CO)₂ [dicarbonyl(cyclopentadienyl)(ethyl)ruthenium] on a layer of AcOH [acetic acid] on each surface", "what_changes": "the surface", "about": "These values are gathered from the members' own records, and the series may have further members that aren't given here. A pair of members is compared in the methods that have both. The methods disagree on it if two put it in opposite orders, each by more than any stated margin, and it's otherwise too close to tell if one is within that margin. Signs are counted likewise. A percentage is null where the mean size is within the margin. Agreement between methods doesn't show that they're right.", "quantities": [{"quantity": "the whole precursor's adsorption energy on the full layer, in eV", "methods_and_checks": ["Plane-wave PAW DFT on slabs in the DFT code. Learned potentials proposed the structures, r²SCAN+rVV10 converged them, and any other method is a single point on those. Energies have no zero-point terms. Each member has the fastest of its searched reactions, by transition-state theory at 250 °C and 10 Pa, so the sort can change along the series. A product can fall back until its by-product leaves, or until a further step uses it up, which is assumed to take a second. An H atom that splits off an arriving molecule on a metal is assumed not to return. The layer is one packing in a small periodic cell, on an ideal slab, and a missing molecule repeats in every cell. A real layer has a range of gaps, and boundaries and dirt, and can spread aside to make room. A co-reactant can also change it, as by hydrolysing a silane's remaining ligands. So these numbers don't say whether a real film grows. No barrier in a layer has been checked against a measurement. Forty cases on layers were searched again, from another seed and with twice the effort. In r²SCAN+rVV10, 76 bound states moved by 0.06 eV on average (5% of the binding), and three were lower by 0.2 to 0.9 eV. 126 reactions' tops moved by 0.15 eV (13% of their mean distance from the gas's level): 12 were lower by 0.2 to 1.3 eV, and 14 higher by 0.2 to 1.0. So the fastest rate at 250 °C moved over a hundredfold on 17 of 75 faces. Both searches share their potentials and their rules for sites, and can miss the same path. These are calculated steps on ideal slabs, and no forecast of whether or where a film grows, even where the methods agree. A rule that we built on such steps called 22 of 50 published cases of selective deposition rightly (44%), where always saying “no selectivity” gets 25."], "members": [{"member": "amorphous SiO₂ with 4.1 OH per nm²", "r²SCAN+rVV10": -0.73, "rev-vdW-DF2": -0.65, "optB88-vdW": -0.95, "HSE06-D3(BJ)": -0.75, "ωB97M-V": -0.79}, {"member": "amorphous Si₃N₄ with 4.3 NH₂ and 4.3 NH per nm²", "r²SCAN+rVV10": -0.84, "rev-vdW-DF2": -0.73, "optB88-vdW": -1.03, "HSE06-D3(BJ)": -0.83, "ωB97M-V": -0.94}, {"member": "bare Ru(0001)", "r²SCAN+rVV10": -0.49, "rev-vdW-DF2": -0.39, "optB88-vdW": -0.6}, {"member": "methylated amorphous SiO₂ (a model of SiOCH), with 2.8 Si–CH₃ and 1.4 OH per nm²", "r²SCAN+rVV10": -0.59, "rev-vdW-DF2": -0.53, "optB88-vdW": -0.75, "HSE06-D3(BJ)": -0.67, "ωB97M-V": -0.63}]}, {"quantity": "the energy of the fastest reaction's top on the full layer, from the reactants, in eV"}, {"quantity": "the whole precursor's adsorption energy on the layer with one molecule missing, in eV", "methods_and_checks": ["Plane-wave PAW DFT on slabs in the DFT code. Learned potentials proposed the structures, r²SCAN+rVV10 converged them, and any other method is a single point on those. Energies have no zero-point terms. Each member has the fastest of its searched reactions, by transition-state theory at 250 °C and 10 Pa, so the sort can change along the series. A product can fall back until its by-product leaves, or until a further step uses it up, which is assumed to take a second. An H atom that splits off an arriving molecule on a metal is assumed not to return. The layer is one packing in a small periodic cell, on an ideal slab, and a missing molecule repeats in every cell. A real layer has a range of gaps, and boundaries and dirt, and can spread aside to make room. A co-reactant can also change it, as by hydrolysing a silane's remaining ligands. So these numbers don't say whether a real film grows. No barrier in a layer has been checked against a measurement. Forty cases on layers were searched again, from another seed and with twice the effort. In r²SCAN+rVV10, 76 bound states moved by 0.06 eV on average (5% of the binding), and three were lower by 0.2 to 0.9 eV. 126 reactions' tops moved by 0.15 eV (13% of their mean distance from the gas's level): 12 were lower by 0.2 to 1.3 eV, and 14 higher by 0.2 to 1.0. So the fastest rate at 250 °C moved over a hundredfold on 17 of 75 faces. Both searches share their potentials and their rules for sites, and can miss the same path. These are calculated steps on ideal slabs, and no forecast of whether or where a film grows, even where the methods agree. A rule that we built on such steps called 22 of 50 published cases of selective deposition rightly (44%), where always saying “no selectivity” gets 25."], "members": [{"member": "amorphous SiO₂ with 4.1 OH per nm²", "r²SCAN+rVV10": -0.75, "rev-vdW-DF2": -0.62, "optB88-vdW": -0.91, "HSE06-D3(BJ)": -0.74, "ωB97M-V": -0.8}, {"member": "amorphous Si₃N₄ with 4.3 NH₂ and 4.3 NH per nm²", "r²SCAN+rVV10": -0.86, "rev-vdW-DF2": -0.72, "optB88-vdW": -1.03, "HSE06-D3(BJ)": -0.86, "ωB97M-V": -0.94}, {"member": "bare Ru(0001)", "r²SCAN+rVV10": -0.51, "rev-vdW-DF2": -0.43, "optB88-vdW": -0.64}]}, {"quantity": "the energy of the fastest reaction's top on the layer with one molecule missing, from the reactants, in eV"}]}